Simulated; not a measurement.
{"material": "F-43m GaSb(110) on Fd-3m Ca₂Nb₂O₇(110)", "family": "junctions of semiconductors and insulators", "design": {"substrate": "Ca2Nb2O7", "film": "GaSb", "fit": 1}, "method": "One abrupt interface between two stoichiometric slabs in vacuum, at 0 K, with the film strained to the substrate. Indices are on the axes of each space group's standard setting. Each crystal was relaxed beforehand in r²SCAN+rVV10 in VASP. The learned potential PET-MAD ranked its faces and endings, and with D3 chose the arrangement, and but for magnetic metals and some other magnets set the film's thinning and inner displacements and each slab's far face, which DFT holds as they are. r²SCAN+rVV10 in our DFT code (PAW, 480 eV, dipole correction) relaxed up to 6 Å on each side of the interface, and the same atoms of each slab alone, for up to three pairs of endings. The values are those of the pair with the highest work of separation less the cost of its two cuts, which is the potential's less what the bare slabs gain in DFT. Band edges are those of the unstrained bulk crystals in HSE06, plus any spin–orbit shift from r²SCAN in VASP, lined up by the atoms' potentials in each slab's middle, and followed to the interface along any field there.", "check_against_measurements": {"summary": "The valence offsets were compared with published measurements on 103 pairs, whatever face was measured, and the conduction offsets on 40, many of them derived from measured gaps. They were 0.91 and 0.93 eV off (root mean square). Half of the valence offsets were within 0.38 eV, but 19 missed by over 1 eV, and the worst by 3.9 eV. Sorted afterwards, those with a face that is said to be made neutral by a partly filled plane, or with a warning of a field, did no better than predicting no change, and those with a gap of over 6 eV were about 1.2 eV off. The work and the dipole are unchecked. About a fifth of the library was added after this comparison: most of its magnets, ordered alloys and semimetals, every crystal of over 24 atoms, and those with Pr, Nd or a noble gas.", "properties": {"valence offset": {"bar": "missed, with a mean error in a change of 0.92 eV, against a bar of 0.35 and 1.76 for predicting no change", "least_change_taken_as_resolved": "0.95 eV"}, "conduction offset": {"bar": "missed, with a mean error in a change of 0.70 eV, against a bar of 0.35 and 1.42 for predicting no change", "least_change_taken_as_resolved": "0.95 eV"}}}, "known_limit": "Our DFT code often warns that a k-mesh, which is shifted off Γ, lacks the crystal's symmetry. For 107 bulk crystals with that warning, the HSE06 gaps were within 0.1 eV of VASP's. Its effect on the slabs is untested.", "warnings": ["Nothing tests how far the two crystals would react in time, or whether this interface could be grown. Other faces, endings or oxygen contents can give very different values."], "caution": "Some of these results are doubtful; see the notes after them.", "substrate": {"formula": "Ca2Nb2O7", "space_group": "Fd-3m", "lattice_lengths_A": [10.415, 10.415, 10.415], "face": "(110)", "cells_in_the_ending": 1, "outer_planes_before_relaxing": "O₂, CaNb at 0.4 Å, O₂ at 0.8 Å, Ca₂Nb₂O₆ at 2.3 Å (the cut goes through a plane of O₄, and leaves it partly filled, with O₂)", "on_the_relaxed_bare_face": "each element's outermost atom lies at a depth of 0.0 Å for O, 0.5 Å for Nb and 0.5 Å for Ca", "hse06_gap_eV": 2.93, "r2scan_rvv10_gap_without_spin_orbit_coupling_eV": 2.0, "spin_orbit_coupling_included": true, "bare_ionisation_energy_eV": 6.06, "bare_electron_affinity_eV": 3.14}, "film": {"formula": "GaSb", "space_group": "F-43m", "lattice_lengths_A": [6.11, 6.11, 6.11], "face": "(110)", "cells_in_the_ending": 1, "outer_planes_before_relaxing": "GaSb, GaSb at 2.2 Å", "on_the_relaxed_bare_face": "each element's outermost atom lies at a depth of 0.0 Å for Sb and 0.8 Å for Ga", "note": "The lattice lengths are the unstrained crystal's, and the bare levels the strained film's.", "hse06_gap_eV": 0.61, "r2scan_rvv10_gap_without_spin_orbit_coupling_eV": 0.49, "spin_orbit_coupling_included": true, "bare_ionisation_energy_eV": 4.52, "bare_electron_affinity_eV": 3.9}, "fit": "3 cells of GaSb(110) on 1 of Ca₂Nb₂O₇(110), with [1-1-2] along [1-10], in 76.7 Å² and 176 atoms; the film is strained by −1.6% and −1.6% in the plane and +1.1% along its normal", "values": {"valence_offset_eV": 2.84, "conduction_offset_eV": 0.53, "work_of_separation_J_per_m2": 0.35, "shortest_distance_across_A": 1.94, "interface_dipole_eV": 1.29, "alignment": "staggered (type II), with the lower conduction edge in Ca₂Nb₂O₇ and the higher valence edge in GaSb"}, "standard_errors": {"valence_offset_eV": 0.2, "conduction_offset_eV": 0.2, "interface_dipole_eV": 0.2}, "definitions": {"valence_offset_eV": "The film's valence edge less the substrate's.", "conduction_offset_eV": "The film's conduction edge less the substrate's.", "work_of_separation_J_per_m2": "The energy to part the interface into two relaxed slabs, with the film still strained.", "shortest_distance_across_A": "The shortest distance between an atom of the substrate and one of the film.", "interface_dipole_eV": "How far joining raises the film's levels against the substrate's, from where a common vacuum level puts them.", "standard_errors": "Rough allowances for tied endings, a field in a slab, charge in r²SCAN's bands or a semimetal's gap on the k-mesh. They aren't statistical, and leave out the method's own error."}, "search": ["the learned potential PET-MAD, with D3's dispersion, relaxed 32 placings, and has a work of separation of 0.41 J/m² for this one", "Ca₂Nb₂O₇ ends, before relaxing and in one cell of its face, in O₂, CaNb at 0.4 Å, O₂ at 0.8 Å, Ca₂Nb₂O₆ at 2.3 Å (the cut goes through a plane of O₄, and leaves it partly filled, with O₂)", "GaSb ends, before relaxing and in one cell of its face, in GaSb, GaSb at 2.2 Å"], "other_endings": [], "bonding": "shortest distance across 1.94 Å (Ga–O, the film's atom first); contacts within 1.17 times their covalent radii and 0.7 Å of both atoms' shortest: Ga–O 1.3 per nm² at 1.94 Å, Sb–Ca 1.3 per nm² at 3.17 Å", "structure": {"cell_A": [[7.365, 0.0, 0.0], [0.0, 10.415, 0.0], [0.0, 0.0, 57.6]], "symbols": "O O Ca Nb O O Ca Ca Nb Nb O O O O O O O O O O Ca Ca Nb Nb O O O O Ca Ca Nb Nb O O O O O O O O O O Ca Ca Nb Nb O O O O Ca Ca Nb Nb O O O O O O O O O O Ca Ca Nb Nb O O O O Ca Ca Nb Nb O O O O O O O O O O Ca Ca Nb Nb O O O O Ca Ca Nb Nb O O O O O O O O Ca Nb O O Ga Sb Ga Sb Ga Sb Ga Sb Ga Sb Ga Sb Ga Sb Ga Sb Ga Sb Ga Sb Ga Sb Ga Sb Ga Sb Ga Sb Ga Sb Ga Sb Ga Sb Ga Sb Ga Sb Ga Sb Ga Sb Ga Sb Ga Sb Ga Sb Ga Sb Ga Sb Ga Sb Ga Sb Ga Sb Ga Sb Ga Sb Ga Sb Ga Sb", "substrate_atoms": 110, "positions_from_the_learned_potential_A": [[5.86, 2.87, 6.84], [1.49, 2.87, 6.83], [3.67, 4.01, 7.38], [7.36, 3.79, 7.33], [1.39, 5.42, 7.6], [5.99, 5.42, 7.6], [1.87, 1.32, 9.04], [5.48, 1.32, 9.04], [1.74, 6.42, 9.15], [5.61, 6.42, 9.15], [3.68, 2.78, 9.11], [7.36, 0.31, 9.31], [0.0, 7.29, 9.06], [3.68, 6.15, 8.79], [0.0, 3.28, 9.14], [3.68, 10.12, 9.1], [1.47, 5.23, 10.55], [2.25, 7.93, 10.31], [5.12, 7.93, 10.31], [5.89, 5.23, 10.55], [0.0, 9.17, 10.85], [3.68, 3.81, 11.07], [7.36, 3.81, 11.03], [3.68, 9.24, 10.69], [5.9, 2.68, 11.34], [5.1, 0.07, 11.37], [2.26, 0.07, 11.37], [1.46, 2.67, 11.34], [5.52, 6.51, 12.77], [1.84, 6.51, 12.77], [5.52, 1.3, 12.77], [1.84, 1.3, 12.77], [0.0, 7.81, 12.77], [3.68, 5.21, 12.77], [3.68, 2.01, 12.77], [0.0, 0.6, 12.77], [3.68, 8.41, 12.77], [0.0, 4.61, 12.77], [5.1, 0.0, 14.19], [5.94, 2.6, 14.19], [1.42, 2.6, 14.19], [2.26, 0.0, 14.19], [3.68, 3.91, 14.61], [0.0, 9.11, 14.61], [3.68, 9.11, 14.61], [0.0, 3.91, 14.61], [2.26, 7.81, 15.04], [1.42, 5.21, 15.04], [5.94, 5.21, 15.04], [5.1, 7.81, 15.04], [1.84, 1.3, 16.45], [5.52, 1.3, 16.45], [1.84, 6.51, 16.45], [5.52, 6.51, 16.45], [3.68, 2.6, 16.45], [0.0, 0.0, 16.45], [0.0, 7.22, 16.45], [3.68, 5.8, 16.45], [0.0, 3.2, 16.45], [3.68, 9.82, 16.45], [1.42, 5.21, 17.87], [2.26, 7.81, 17.87], [5.1, 7.81, 17.87], [5.94, 5.21, 17.87], [0.0, 9.11, 18.3], [3.68, 3.91, 18.3], [0.0, 3.91, 18.3], [3.68, 9.11, 18.3], [5.94, 2.6, 18.72], [5.1, 0.0, 18.72], [2.26, 0.0, 18.72], [1.42, 2.6, 18.72], [5.49, 6.63, 20.01], [1.89, 6.63, 20.08], [5.59, 1.22, 20.1], [1.95, 1.29, 20.05], [7.36, 7.86, 20.17], [3.7, 5.27, 20.1], [3.7, 2.08, 20.11], [0.02, 0.64, 20.13], [3.68, 8.48, 20.14], [7.35, 4.63, 20.19], [5.08, 0.06, 21.52], [5.92, 2.65, 21.6], [1.44, 2.64, 21.52], [2.24, 0.07, 21.54], [3.69, 3.83, 21.78], [7.36, 9.19, 22.06], [3.63, 9.28, 22.21], [0.02, 3.77, 21.92], [2.26, 7.93, 22.54], [1.53, 5.25, 22.31], [5.86, 5.22, 22.44], [5.15, 7.96, 22.54], [1.83, 1.34, 23.6], [5.43, 1.37, 23.83], [1.77, 6.39, 23.72], [5.61, 6.52, 23.68], [3.55, 2.85, 23.77], [7.31, 0.32, 23.56], [0.02, 7.27, 23.89], [3.71, 6.27, 24.14], [0.19, 3.32, 23.85], [3.65, 10.13, 23.81], [1.47, 5.26, 25.18], [5.9, 5.52, 25.41], [3.72, 4.2, 25.43], [7.04, 4.0, 25.61], [5.68, 2.83, 25.7], [0.53, 3.64, 27.21], [3.97, 1.1, 49.98], [3.79, 3.58, 50.77], [4.79, 4.28, 48.4], [7.28, 3.44, 48.26], [1.14, 4.3, 46.1], [3.63, 3.45, 46.14], [4.81, 4.29, 43.94], [4.83, 6.91, 43.94], [1.13, 4.29, 41.75], [3.61, 3.44, 41.75], [4.81, 4.29, 39.57], [4.83, 6.91, 39.57], [1.13, 4.29, 37.38], [3.61, 3.44, 37.38], [4.81, 4.29, 35.2], [4.83, 6.91, 35.2], [1.14, 4.29, 33.02], [3.62, 3.44, 33.02], [4.84, 4.28, 30.81], [4.83, 6.91, 30.87], [1.27, 4.39, 28.77], [3.75, 3.52, 28.59], [6.42, 8.04, 49.98], [6.24, 0.11, 50.77], [7.25, 0.8, 48.4], [2.37, 10.38, 48.26], [3.6, 0.83, 46.1], [6.08, 10.4, 46.14], [7.27, 0.82, 43.94], [7.29, 3.44, 43.94], [3.59, 0.82, 41.75], [6.06, 10.38, 41.75], [7.27, 0.82, 39.57], [7.29, 3.44, 39.57], [3.59, 0.82, 37.38], [6.06, 10.38, 37.38], [7.27, 0.82, 35.2], [7.29, 3.44, 35.2], [3.6, 0.81, 33.03], [6.09, 10.39, 33.0], [7.23, 0.82, 30.73], [7.31, 3.44, 30.86], [3.97, 1.01, 29.16], [6.26, 0.07, 28.37], [1.51, 4.57, 49.98], [1.33, 7.05, 50.77], [2.34, 7.75, 48.4], [4.83, 6.91, 48.26], [6.05, 7.77, 46.1], [1.17, 6.92, 46.14], [2.36, 7.76, 43.94], [2.38, 10.38, 43.94], [6.04, 7.76, 41.75], [1.15, 6.91, 41.75], [2.36, 7.76, 39.57], [2.38, 10.38, 39.57], [6.04, 7.76, 37.38], [1.15, 6.91, 37.38], [2.36, 7.76, 35.2], [2.38, 10.38, 35.2], [6.06, 7.77, 33.03], [1.18, 6.91, 33.0], [2.31, 7.7, 30.72], [2.35, 10.33, 30.89], [6.46, 8.0, 29.12], [1.37, 7.01, 28.37]], "relaxed_positions_A": [[5.86, 2.87, 6.84], [1.49, 2.87, 6.83], [3.67, 4.01, 7.38], [7.36, 3.79, 7.33], [1.39, 5.42, 7.6], [5.99, 5.42, 7.6], [1.87, 1.32, 9.04], [5.48, 1.32, 9.04], [1.74, 6.42, 9.15], [5.61, 6.42, 9.15], [3.68, 2.78, 9.11], [7.36, 0.31, 9.31], [0.0, 7.29, 9.06], [3.68, 6.15, 8.79], [0.0, 3.28, 9.14], [3.68, 10.12, 9.1], [1.47, 5.23, 10.55], [2.25, 7.93, 10.31], [5.12, 7.93, 10.31], [5.89, 5.23, 10.55], [0.0, 9.17, 10.85], [3.68, 3.81, 11.07], [7.36, 3.81, 11.03], [3.68, 9.24, 10.69], [5.9, 2.68, 11.34], [5.1, 0.07, 11.37], [2.26, 0.07, 11.37], [1.46, 2.67, 11.34], [5.52, 6.51, 12.77], [1.84, 6.51, 12.77], [5.52, 1.3, 12.77], [1.84, 1.3, 12.77], [0.0, 7.81, 12.77], [3.68, 5.21, 12.77], [3.68, 2.01, 12.77], [0.0, 0.6, 12.77], [3.68, 8.41, 12.77], [0.0, 4.61, 12.77], [5.1, 0.0, 14.19], [5.94, 2.6, 14.19], [1.42, 2.6, 14.19], [2.26, 0.0, 14.19], [3.68, 3.91, 14.61], [0.0, 9.11, 14.61], [3.68, 9.11, 14.61], [0.0, 3.91, 14.61], [2.26, 7.81, 15.04], [1.42, 5.21, 15.04], [5.94, 5.21, 15.04], [5.1, 7.81, 15.04], [1.84, 1.3, 16.45], [5.52, 1.3, 16.45], [1.84, 6.51, 16.45], [5.52, 6.51, 16.45], [3.68, 2.6, 16.45], [0.0, 0.0, 16.45], [0.0, 7.22, 16.45], [3.68, 5.8, 16.45], [0.0, 3.2, 16.45], [3.68, 9.82, 16.45], [1.42, 5.21, 17.87], [2.26, 7.81, 17.87], [5.1, 7.81, 17.87], [5.94, 5.21, 17.87], [0.0, 9.11, 18.3], [3.68, 3.91, 18.3], [0.0, 3.91, 18.3], [3.68, 9.11, 18.3], [5.94, 2.6, 18.72], [5.1, 0.0, 18.72], [2.26, 0.0, 18.72], [1.42, 2.6, 18.72], [5.49, 6.62, 20.05], [1.89, 6.64, 20.12], [5.56, 1.23, 20.12], [1.92, 1.28, 20.08], [7.36, 7.85, 20.15], [3.69, 5.26, 20.1], [3.69, 2.06, 20.11], [0.01, 0.63, 20.12], [3.68, 8.47, 20.12], [7.35, 4.61, 20.17], [5.07, 0.05, 21.51], [5.92, 2.64, 21.6], [1.45, 2.64, 21.53], [2.24, 0.07, 21.54], [3.69, 3.83, 21.79], [7.35, 9.18, 22.06], [3.63, 9.24, 22.23], [0.02, 3.77, 21.95], [2.24, 7.92, 22.48], [1.51, 5.26, 22.32], [5.87, 5.22, 22.45], [5.15, 7.94, 22.52], [1.82, 1.32, 23.65], [5.43, 1.35, 23.87], [1.76, 6.39, 23.74], [5.61, 6.52, 23.71], [3.54, 2.84, 23.77], [7.3, 0.31, 23.56], [0.02, 7.28, 23.87], [3.7, 6.28, 24.12], [0.19, 3.31, 23.84], [3.65, 10.09, 23.81], [1.46, 5.23, 25.14], [5.9, 5.52, 25.39], [3.73, 4.19, 25.45], [7.06, 3.98, 25.65], [5.68, 2.81, 25.69], [0.58, 3.58, 27.18], [3.98, 1.08, 49.92], [3.8, 3.56, 50.71], [4.8, 4.26, 48.34], [7.29, 3.42, 48.2], [1.16, 4.29, 46.04], [3.64, 3.44, 46.08], [4.82, 4.28, 43.88], [4.84, 6.9, 43.88], [1.14, 4.28, 41.69], [3.62, 3.43, 41.69], [4.82, 4.28, 39.51], [4.84, 6.9, 39.51], [1.14, 4.28, 37.33], [3.62, 3.43, 37.33], [4.82, 4.28, 35.14], [4.84, 6.9, 35.14], [1.15, 4.28, 32.98], [3.62, 3.43, 32.97], [4.85, 4.3, 30.81], [4.84, 6.92, 30.81], [1.3, 4.39, 28.79], [3.76, 3.53, 28.56], [6.43, 8.03, 49.92], [6.26, 0.09, 50.71], [7.26, 0.79, 48.34], [2.38, 10.36, 48.2], [3.61, 0.81, 46.04], [6.09, 10.38, 46.08], [7.28, 0.81, 43.88], [7.3, 3.43, 43.88], [3.6, 0.81, 41.69], [6.07, 10.37, 41.69], [7.28, 0.81, 39.51], [7.3, 3.43, 39.51], [3.6, 0.81, 37.33], [6.07, 10.37, 37.33], [7.28, 0.81, 35.14], [7.3, 3.43, 35.14], [3.61, 0.81, 32.98], [6.1, 10.38, 32.93], [7.24, 0.81, 30.67], [7.31, 3.43, 30.82], [3.99, 1.0, 29.09], [6.28, 0.07, 28.26], [1.52, 4.56, 49.92], [1.35, 7.03, 50.71], [2.35, 7.73, 48.34], [4.84, 6.89, 48.2], [6.07, 7.76, 46.04], [1.18, 6.91, 46.08], [2.37, 7.75, 43.88], [2.39, 10.37, 43.88], [6.05, 7.75, 41.69], [1.16, 6.9, 41.69], [2.37, 7.75, 39.51], [2.39, 10.37, 39.51], [6.05, 7.75, 37.33], [1.16, 6.9, 37.33], [2.37, 7.75, 35.14], [2.39, 10.37, 35.14], [6.07, 7.77, 32.99], [1.18, 6.9, 32.93], [2.32, 7.71, 30.67], [2.36, 10.34, 30.81], [6.45, 8.0, 29.04], [1.36, 6.99, 28.3]], "largest_force_eV_per_A": 0.017}, "notes_on_the_results": {"warnings": ["Ca₂Nb₂O₇'s bare levels, and so the dipole, are those of its partly filled plane, and may be far from a real surface's. So may the line-up, where the crystals hardly bond.", "In r²SCAN's narrower gaps the two crystals' bands overlap, so charge that passes between them may make the offsets too small.", "The joined cell has rearranged, moving an atom of O in Ca₂Nb₂O₇ by 1.7 Å, and another search could end elsewhere."]}, "run_times": ["structure search with the learned potential PET-MAD and D3 (176 atoms): 613 s on 16 vCPUs (AMD EPYC).", "r²SCAN+rVV10 potentials and edges of a bulk crystal in our DFT code, 2 runs (2 to 22 atoms): 4 to 12 s each on 16 vCPUs (AMD EPYC).", "HSE06 band edges of a bulk crystal in our DFT code (22 atoms): 11 s on 60 vCPUs (AMD EPYC).", "HSE06 band edges of a bulk crystal in our DFT code (2 atoms): 8 s on 16 vCPUs (AMD EPYC).", "r²SCAN+rVV10 relaxation of a slab in our DFT code, 3 runs (66 to 176 atoms): 89 to 981 s each on 16 vCPUs (Intel Xeon).", "r²SCAN+rVV10 single point of a slab in our DFT code, 3 runs (66 to 176 atoms): 101 to 270 s each on 16 vCPUs (Intel Xeon)."]}